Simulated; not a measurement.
{"formula": "BaNi3Au2", "space_group": "P6/mmm", "property": "orbital make-up of the electronic states", "method": {"name": "r²SCAN, with Löwdin's projections of the states", "program": "our DFT code", "known_error": "In our tests on 61 crystals, our DFT code and VASP agreed within 0.05 eV on a centre and 1 point on a share nine times in ten, but another choice of orbitals often changes a share by 10 to 60% of itself, and typically moves a centre by 0.1 eV, or by 0.3 for an early metal's d and 0.7 for a metal's p."}, "notes": ["Our DFT code projects the states on free atoms' orbitals, made orthogonal by Löwdin's method, and our own script averages over energy, so counts and shares are approximate.", "A shell's centre is the mean energy of the middle 80% of its filled states, over all its element's atoms, and its marks are the means around their 10% and 90% points. Its count includes its share of the bonds, so a formally empty shell has one too.", "Energies are from the Fermi level, and states are counted down to −12 eV, or −17 for Ba 5p. A shell may have gaps between its marks, so its centre is a mean and needn't be a level. Weight in a distant band can pull a mark far out, and the centre too.", "Densities of states are of both spins, and are converged to about 5%, except beside narrow peaks and in dips. Those at the Fermi level are averaged over about 0.1 eV, so beside a steep edge they take in its tail.", "The rest of the states lies in shells that aren't named, such as most elements' outer s, or in no orbital, as between the atoms. Most metals' empty p shells aren't projected on, so their neighbours' counts and shares take in part of that weight.", "The empty d shell of Ba is projected on for the shares, and not for the counts.", "The d shell of Ba is wide enough to take in part of the neighbours' states, so its weight at the Fermi level can be too high.", "These states are calculated without spin–orbit coupling, which would split Au 5d and Ba 5p.", "The remaining notes are on the crystal's structure and ground state.", "r²SCAN can give a metal moments that are too large, or that the real one lacks, and can choose the wrong order."], "caution": "The crystal's structure or ground state is in some doubt; see the notes after the results.", "values": {"filled_shells": {"Ba 5p": {"electrons_per_atom": 6.0, "centre_eV": -13.22, "lower_mark_eV": -13.4, "upper_mark_eV": -11.6}, "Ni 3d": {"electrons_per_atom": 8.9, "centre_eV": -1.37, "lower_mark_eV": -2.9, "upper_mark_eV": -0.6}, "Au 5d": {"electrons_per_atom": 9.7, "centre_eV": -4.92, "lower_mark_eV": -5.8, "upper_mark_eV": -2.9}}, "states_at_the_fermi_level_per_eV_per_atom": 0.7, "mean_states_per_eV_per_atom_in_ranges_from_the_fermi_level": {"−1.5 to 0 eV": 2.09, "−0.3 to 0 eV": 0.74, "0 to 0.3 eV": 0.62, "0 to 1.5 eV": 0.47}, "shares_at_the_fermi_level_percent": {"Ni 3d": 77, "Au 5d": 5, "Ba 5d": 4, "the rest": 15}, "states_at_the_fermi_level_per_eV_per_atom_of_its_element": {"Ba 5d": 0.15, "Ni 3d": 1.07, "Au 5d": 0.1}}, "structure": {"cell": {"a": 5.49, "c": 4.133}, "sites": [["Ba", "1a", 0, 0, 0], ["Ni", "3g", 0.5, 0, 0.5], ["Au", "2c", "1/3", "2/3", 0]], "relaxed_in": "r²SCAN", "starting_structure": "a guess, made by putting other elements into a known structure and scaling its cell"}, "ground_state": {"method": "r²SCAN", "program": "our DFT code", "energy_above_hull_meV_per_atom": 288, "magnetic_order": "ferromagnetic", "kind_of_order_is_decided_in_this_method": false}, "notes_on_the_results": {"notes": ["Within 1.5 eV of the Fermi level the density of states, per eV and atom and averaged over about 0.1 eV, is highest (3.94) at −1.15 eV. It stays above half of that from −1.93 to −0.68 eV, which reaches beyond those 1.5 eV. Within 1.5 eV of the Fermi level it is lowest (0.32) at +0.60 eV.", "The remaining notes are on the crystal's structure and ground state.", "The magnetic order is undecided, since the lowest states are too close to rank with confidence."]}, "run_times": {"this_property": ["Our DFT code, r²SCAN single point with density of states, 2 runs (6 atoms, 576 k-points, 3,136-point k-mesh for the density of states, spin-polarised): 26 to 27 s each on 16 vCPUs (AMD EPYC).", "Of these, the runs added for the analysis of the shells (methods run: r²SCAN) used 6.9 vCPU-minutes.", "Of these, the runs added for the analysis of the Fermi level (methods run: r²SCAN) used 7.2 vCPU-minutes.", "A calculation may also rest on runs that weren't added for it."]}}